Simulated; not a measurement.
{"series": "Adsorption of SiMe2Cl2 on monoclinic HfO₂(-111)", "what_changes": "how the surface is ended", "about": "These values are gathered from the members' own records, and the series may have further members that aren't given here. A pair of members is compared in the methods that have both. The methods disagree on it if two put it in opposite orders, each by more than any stated margin, and it's otherwise too close to tell if one is within that margin. Signs are counted likewise. A percentage is null where the mean size is within the margin. Agreement between methods doesn't show that they're right.", "quantities": [{"quantity": "adsorption energy, in eV", "methods_and_checks": ["Plane-wave PAW DFT, with one adsorbate in a periodic slab's cell. A learned potential proposed the poses, r²SCAN+rVV10 relaxed the best, and the other functionals took its lowest structure, which they relaxed again on metals and left as it was elsewhere, so another form may be lower in them. Each value is for the lowest structure found in which the adsorbate stays whole, counted from the clean slab and the free adsorbate, and is negative for binding. A member that reacted in every start, or in effect in its lowest structure, is missing. Reactions weren't searched for and no barrier was calculated, so a member with no remark on a lower product may be only metastable too. Members can also differ in their cell, as each one's coverage shows, and unlike surfaces in their slab's thickness and in how fully they're ended."], "members": [{"member": "bare monoclinic HfO₂(-111)", "note": "0.8 per nm²; Cl bonded to the surface's Hf at 2.94 Å; the search also met a lower product of a reaction, at -2.85 eV in r²SCAN+rVV10; its class is unchecked against measurements", "r²SCAN+rVV10": -0.9, "rev-vdW-DF2": -0.68, "RPBE-D3": -0.61, "HSE06-D3": -1.02, "ωB97M-V": -0.97}, {"member": "fluorinated monoclinic HfO₂(-111), with 18.3 F per nm²", "note": "0.8 per nm²; Cl partly bonded to the surface's Hf at 3.26 Å; counted from a metastable form of the clean slab; its class is unchecked against measurements", "r²SCAN+rVV10": -0.58, "rev-vdW-DF2": -0.44, "RPBE-D3": -0.37, "HSE06-D3": -0.68, "ωB97M-V": -0.64}, {"member": "hydroxylated monoclinic HfO₂(-111), with 2.3 terminal OH and 2.3 bridging OH per nm²", "note": "0.8 per nm²; Cl bonded to the surface's Hf at 2.61 Å, hydrogen-bonded, with 1 Si–Cl bond much stretched; the search also met a lower product of a reaction, at -2.30 eV in r²SCAN+rVV10; its class is unchecked against measurements; its own record has a doubt", "r²SCAN+rVV10": -1.2, "rev-vdW-DF2": -0.92, "RPBE-D3": -0.86, "HSE06-D3": -1.35, "ωB97M-V": -1.31}], "agreement": {"margin": 0.05, "all methods": {"on_each_member's_sign": {"agree": 3, "disagree": 0}, "on_each_pair's_order": {"agree": 3, "disagree": 0}}, "rev-vdW-DF2 against r²SCAN+rVV10": {"on_each_member's_sign": {"agree": 3, "disagree": 0}, "on_each_pair's_order": {"agree": 3, "disagree": 0}, "mean_difference": 0.213, "mean_absolute_difference_as_percent_of_the_mean_size": 23.9, "mean_absolute_difference_in_changes_between_members_as_percent_of_their_mean_size": 22.6}, "RPBE-D3 against r²SCAN+rVV10": {"on_each_member's_sign": {"agree": 3, "disagree": 0}, "on_each_pair's_order": {"agree": 3, "disagree": 0}, "mean_difference": 0.28, "mean_absolute_difference_as_percent_of_the_mean_size": 31.3, "mean_absolute_difference_in_changes_between_members_as_percent_of_their_mean_size": 21.0}, "HSE06-D3 against r²SCAN+rVV10": {"on_each_member's_sign": {"agree": 3, "disagree": 0}, "on_each_pair's_order": {"agree": 3, "disagree": 0}, "mean_difference": -0.123, "mean_absolute_difference_as_percent_of_the_mean_size": 13.8, "mean_absolute_difference_in_changes_between_members_as_percent_of_their_mean_size": 8.1}, "ωB97M-V against r²SCAN+rVV10": {"on_each_member's_sign": {"agree": 3, "disagree": 0}, "on_each_pair's_order": {"agree": 3, "disagree": 0}, "mean_difference": -0.08, "mean_absolute_difference_as_percent_of_the_mean_size": 9.0, "mean_absolute_difference_in_changes_between_members_as_percent_of_their_mean_size": 8.1}}}]}